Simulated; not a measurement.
{"series": "Ordered monolayers: R = 1H,1H,2H,2H-perfluorodecyl; bare Pt(111); 2.50 molecules per nm²", "what_changes": "the head", "about": "These values are gathered from the members' own records, and the series may have further members that aren't given here. A pair of members is compared in the methods that have both. The methods disagree on it if two put it in opposite orders, each by more than any stated margin, and it's otherwise too close to tell if one is within that margin. Signs are counted likewise. A percentage is null where the mean size is within the margin. Agreement between methods doesn't show that they're right.", "quantities": [{"quantity": "the energy of the equation, per molecule, in eV", "methods_and_checks": ["Plane-wave PAW DFT in VASP 6.6.1, at 0 K with no vibrations. rev-vdW-DF2 relaxed the structures, and r²SCAN+rVV10, optB88-vdW and BEEF-vdW are single points on those. These calculations missed our marks against measured monolayers, as their changes of work function are off by 69 to 87%, mostly too negative, and their energies are unchecked. A second, harder search of 55 random layers found a packing over 0.1 eV lower for 3 of them, by up to 0.3 eV (16%). It moved their changes of work function, which depend strongly on the packing, by about 0.14 eV (12%) on average, and by up to 1.6 eV."], "members": [{"member": "R–COOH → RCOO* + ½ H₂", "rev-vdW-DF2": -0.85, "r²SCAN+rVV10": -1.13, "optB88-vdW": -1.33, "BEEF-vdW": -0.75}, {"member": "R–C≡CH → RCC* + ½ H₂", "rev-vdW-DF2": -2.11, "r²SCAN+rVV10": -2.59, "optB88-vdW": -2.4, "BEEF-vdW": -1.68}, {"member": "R–NH₂ → RNH₂*", "rev-vdW-DF2": -2.01, "r²SCAN+rVV10": -2.37, "optB88-vdW": -2.47, "BEEF-vdW": -1.67}, {"member": "R–OH → RO* + ½ H₂", "rev-vdW-DF2": -0.21, "r²SCAN+rVV10": -0.43, "optB88-vdW": -0.71, "BEEF-vdW": -0.17}, {"member": "R–PO(OH)₂ → RPO₃* + H₂", "rev-vdW-DF2": -0.42, "r²SCAN+rVV10": -0.76, "optB88-vdW": -0.87, "BEEF-vdW": -0.11}, {"member": "R–PO(OH)₂ → RPO₃H* + ½ H₂", "rev-vdW-DF2": -1.38, "r²SCAN+rVV10": -1.81, "optB88-vdW": -1.94, "BEEF-vdW": -1.05}, {"member": "R–SH → RS* + ½ H₂", "rev-vdW-DF2": -2.34, "r²SCAN+rVV10": -2.72, "optB88-vdW": -2.73, "BEEF-vdW": -1.99}, {"member": "R–SO₃H → RSO₃* + ½ H₂", "rev-vdW-DF2": -1.01, "r²SCAN+rVV10": -1.38, "optB88-vdW": -1.51, "BEEF-vdW": -0.83}], "agreement": {"margin": 0.1, "all methods": {"on_each_member's_sign": {"agree": 8, "disagree": 0}, "on_each_pair's_order": {"agree": 25, "disagree": 0, "too_close_to_tell": 3}}, "r²SCAN+rVV10 against rev-vdW-DF2": {"on_each_member's_sign": {"agree": 8, "disagree": 0}, "on_each_pair's_order": {"agree": 27, "disagree": 0, "too_close_to_tell": 1}, "mean_difference": -0.358, "mean_absolute_difference_as_percent_of_the_mean_size": 27.7, "mean_absolute_difference_in_changes_between_members_as_percent_of_their_mean_size": 9.9}, "optB88-vdW against rev-vdW-DF2": {"on_each_member's_sign": {"agree": 8, "disagree": 0}, "on_each_pair's_order": {"agree": 27, "disagree": 0, "too_close_to_tell": 1}, "mean_difference": -0.454, "mean_absolute_difference_as_percent_of_the_mean_size": 35.1, "mean_absolute_difference_in_changes_between_members_as_percent_of_their_mean_size": 9.6}, "BEEF-vdW against rev-vdW-DF2": {"on_each_member's_sign": {"agree": 8, "disagree": 0}, "on_each_pair's_order": {"agree": 25, "disagree": 0, "too_close_to_tell": 3}, "mean_difference": 0.26, "mean_absolute_difference_as_percent_of_the_mean_size": 20.1, "mean_absolute_difference_in_changes_between_members_as_percent_of_their_mean_size": 16.5}}}, {"quantity": "the change of work function, in eV", "methods_and_checks": ["Plane-wave PAW DFT in VASP 6.6.1, at 0 K with no vibrations. rev-vdW-DF2 relaxed the structures, and r²SCAN+rVV10, optB88-vdW and BEEF-vdW are single points on those. These calculations missed our marks against measured monolayers, as their changes of work function are off by 69 to 87%, mostly too negative, and their energies are unchecked. A second, harder search of 55 random layers found a packing over 0.1 eV lower for 3 of them, by up to 0.3 eV (16%). It moved their changes of work function, which depend strongly on the packing, by about 0.14 eV (12%) on average, and by up to 1.6 eV."], "members": [{"member": "R–COOH → RCOO* + ½ H₂", "rev-vdW-DF2": 0.0, "r²SCAN+rVV10": 0.02, "optB88-vdW": 0.05, "BEEF-vdW": 0.15}, {"member": "R–C≡CH → RCC* + ½ H₂", "rev-vdW-DF2": -0.68, "r²SCAN+rVV10": -0.68, "optB88-vdW": -0.63, "BEEF-vdW": -0.53}, {"member": "R–NH₂ → RNH₂*", "rev-vdW-DF2": -1.43, "r²SCAN+rVV10": -1.44, "optB88-vdW": -1.41, "BEEF-vdW": -1.35}, {"member": "R–OH → RO* + ½ H₂", "rev-vdW-DF2": 0.14, "r²SCAN+rVV10": 0.25, "optB88-vdW": 0.2, "BEEF-vdW": 0.31}, {"member": "R–PO(OH)₂ → RPO₃* + H₂", "rev-vdW-DF2": 0.39, "r²SCAN+rVV10": 0.48, "optB88-vdW": 0.44, "BEEF-vdW": 0.6}, {"member": "R–PO(OH)₂ → RPO₃H* + ½ H₂", "rev-vdW-DF2": -0.13, "r²SCAN+rVV10": -0.09, "optB88-vdW": -0.11, "BEEF-vdW": 0.02}, {"member": "R–SH → RS* + ½ H₂", "rev-vdW-DF2": -0.75, "r²SCAN+rVV10": -0.72, "optB88-vdW": -0.72, "BEEF-vdW": -0.62}, {"member": "R–SO₃H → RSO₃* + ½ H₂", "rev-vdW-DF2": -0.42, "r²SCAN+rVV10": -0.38, "optB88-vdW": -0.37, "BEEF-vdW": -0.23}], "agreement": {"margin": 0.3, "all methods": {"on_each_member's_sign": {"agree": 4, "disagree": 0, "too_close_to_tell": 4}, "on_each_pair's_order": {"agree": 21, "disagree": 0, "too_close_to_tell": 7}}, "r²SCAN+rVV10 against rev-vdW-DF2": {"on_each_member's_sign": {"agree": 5, "disagree": 0, "too_close_to_tell": 3}, "on_each_pair's_order": {"agree": 21, "disagree": 0, "too_close_to_tell": 7}, "mean_difference": 0.04, "mean_absolute_difference_as_percent_of_the_mean_size": 8.6, "mean_absolute_difference_in_changes_between_members_as_percent_of_their_mean_size": 7.0}, "optB88-vdW against rev-vdW-DF2": {"on_each_member's_sign": {"agree": 5, "disagree": 0, "too_close_to_tell": 3}, "on_each_pair's_order": {"agree": 21, "disagree": 0, "too_close_to_tell": 7}, "mean_difference": 0.0413, "mean_absolute_difference_as_percent_of_the_mean_size": 8.4, "mean_absolute_difference_in_changes_between_members_as_percent_of_their_mean_size": 2.5}, "BEEF-vdW against rev-vdW-DF2": {"on_each_member's_sign": {"agree": 4, "disagree": 0, "too_close_to_tell": 4}, "on_each_pair's_order": {"agree": 21, "disagree": 0, "too_close_to_tell": 7}, "mean_difference": 0.154, "mean_absolute_difference_as_percent_of_the_mean_size": 31.2, "mean_absolute_difference_in_changes_between_members_as_percent_of_their_mean_size": 6.5}}}]}